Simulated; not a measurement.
{"series": "The size of Tc on a site of Ga in crystals with a gap, at the charge +1", "what_changes": "the host", "about": "These values are gathered from the members' own records, and the series may have further members that aren't given here. A pair of members is compared in the methods that have both. The methods disagree on it if two put it in opposite orders, each by more than any stated margin, and it's otherwise too close to tell if one is within that margin. Signs are counted likewise. A percentage is null where the mean size is within the margin. Agreement between methods doesn't show that they're right.", "quantities": [{"quantity": "the relaxation volume with the Fermi level tied to the conduction band's edge, in Å³", "methods_and_checks": ["Plane-wave PAW DFT, from supercells' stresses, with each method on its own lattice. Against measurements, and as a share of their mean size, HSE06 missed the volumes of 12 dopants in Si, Ge, GaAs and diamond by 20% on average, the pressure shifts of 16 levels in Si, Ge, GaAs and InP by 19%, and the traceless dipoles of 6 defects in Si and diamond by 26%, with every clear sign right. Most of those levels' shifts are largely the band's own. No other host was checked, and so no oxide or nitride."], "members": [{"member": "In0.5Ga0.5As ordered in (001) planes", "HSE06": 15.9, "DD-r²SCAN": 15.9, "r²SCAN": 15.5}, {"member": "crystalline InGaZnO4 with Ga and Zn ordered", "HSE06": 11.1, "DD-r²SCAN": 11.1, "r²SCAN": 10.9}, {"member": "wurtzite GaN", "HSE06": 9.5, "DD-r²SCAN": 9.6, "r²SCAN": 9.6}, {"member": "zinc-blende GaAs", "HSE06": 19.1, "DD-r²SCAN": 19.2, "r²SCAN": 18.7}, {"member": "zinc-blende GaP", "HSE06": -3.4, "DD-r²SCAN": -2.7, "r²SCAN": -2.9}, {"member": "β-Ga2O3", "HSE06": 10.9, "DD-r²SCAN": 11.1, "r²SCAN": 11.0}], "agreement": {"margin": 0.7, "all methods": {"on_each_member's_sign": {"agree": 6, "disagree": 0}, "on_each_pair's_order": {"agree": 14, "disagree": 0, "too_close_to_tell": 1}}, "DD-r²SCAN against HSE06": {"on_each_member's_sign": {"agree": 6, "disagree": 0}, "on_each_pair's_order": {"agree": 14, "disagree": 0, "too_close_to_tell": 1}, "mean_difference": 0.183, "mean_absolute_difference_as_percent_of_the_mean_size": 1.6, "mean_absolute_difference_in_changes_between_members_as_percent_of_their_mean_size": 3.1}, "r²SCAN against HSE06": {"on_each_member's_sign": {"agree": 6, "disagree": 0}, "on_each_pair's_order": {"agree": 14, "disagree": 0, "too_close_to_tell": 1}, "mean_difference": -0.05, "mean_absolute_difference_as_percent_of_the_mean_size": 2.4, "mean_absolute_difference_in_changes_between_members_as_percent_of_their_mean_size": 4.8}}}]}